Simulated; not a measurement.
{"material": "F-43m GaAs(110) on Fm-3m MgSe(100)", "family": "junctions of semiconductors and insulators", "design": {"substrate": "MgSe", "film": "GaAs", "fit": 1}, "method": "One abrupt interface between two stoichiometric slabs in vacuum, at 0 K, with the film strained to the substrate. Indices are on the axes of each space group's standard setting. Each crystal was relaxed beforehand in r²SCAN+rVV10 in VASP. The learned potential PET-MAD ranked its faces and endings, and with D3 chose the arrangement, and but for magnetic metals and some other magnets set the film's thinning and inner displacements and each slab's far face, which DFT holds as they are. r²SCAN+rVV10 in our DFT code (PAW, 480 eV, dipole correction) relaxed up to 6 Å on each side of the interface, and the same atoms of each slab alone, for up to three pairs of endings. The values are those of the pair with the highest work of separation less the cost of its two cuts, which is the potential's less what the bare slabs gain in DFT. Band edges are those of the unstrained bulk crystals in HSE06, plus any spin–orbit shift from r²SCAN in VASP, lined up by the atoms' potentials in each slab's middle, and followed to the interface along any field there.", "check_against_measurements": {"summary": "The valence offsets were compared with published measurements on 103 pairs, whatever face was measured, and the conduction offsets on 40, many of them derived from measured gaps. They were 0.91 and 0.93 eV off (root mean square). Half of the valence offsets were within 0.38 eV, but 19 missed by over 1 eV, and the worst by 3.9 eV. Sorted afterwards, those with a face that is said to be made neutral by a partly filled plane, or with a warning of a field, did no better than predicting no change, and those with a gap of over 6 eV were about 1.2 eV off. The work and the dipole are unchecked. About a fifth of the library was added after this comparison: most of its magnets, ordered alloys and semimetals, every crystal of over 24 atoms, and those with Pr, Nd or a noble gas.", "properties": {"valence offset": {"bar": "missed, with a mean error in a change of 0.92 eV, against a bar of 0.35 and 1.76 for predicting no change", "least_change_taken_as_resolved": "0.95 eV"}, "conduction offset": {"bar": "missed, with a mean error in a change of 0.70 eV, against a bar of 0.35 and 1.42 for predicting no change", "least_change_taken_as_resolved": "0.95 eV"}}}, "known_limit": "Our DFT code often warns that a k-mesh, which is shifted off Γ, lacks the crystal's symmetry. For 107 bulk crystals with that warning, the HSE06 gaps were within 0.1 eV of VASP's. Its effect on the slabs is untested.", "warnings": ["Nothing tests how far the two crystals would react in time, or whether this interface could be grown. Other faces, endings or oxygen contents can give very different values."], "substrate": {"formula": "MgSe", "space_group": "Fm-3m", "lattice_lengths_A": [5.451, 5.451, 5.451], "face": "(100)", "cells_in_the_ending": 1, "outer_planes_before_relaxing": "MgSe, MgSe at 2.7 Å", "on_the_relaxed_bare_face": "each element's outermost atom lies at a depth of 0.0 Å for Se and 0.2 Å for Mg", "hse06_gap_eV": 2.54, "r2scan_rvv10_gap_without_spin_orbit_coupling_eV": 2.47, "spin_orbit_coupling_included": true, "bare_ionisation_energy_eV": 5.51, "bare_electron_affinity_eV": 2.97}, "film": {"formula": "GaAs", "space_group": "F-43m", "lattice_lengths_A": [5.65, 5.65, 5.65], "face": "(110)", "cells_in_the_ending": 1, "outer_planes_before_relaxing": "GaAs, GaAs at 2.0 Å", "on_the_relaxed_bare_face": "each element's outermost atom lies at a depth of 0.0 Å for As and 0.7 Å for Ga", "note": "The lattice lengths are the unstrained crystal's, and the bare levels the strained film's.", "hse06_gap_eV": 1.31, "r2scan_rvv10_gap_without_spin_orbit_coupling_eV": 1.02, "spin_orbit_coupling_included": true, "bare_ionisation_energy_eV": 5.15, "bare_electron_affinity_eV": 3.84}, "fit": "2 cells of GaAs(110) on 3 of MgSe(100), with [1-10] along [011], in 44.6 Å² and 90 atoms; the film is strained by +2.3% and −3.5% in the plane and −0.1% along its normal", "values": {"valence_offset_eV": 1.32, "conduction_offset_eV": 0.08, "work_of_separation_J_per_m2": 0.52, "shortest_distance_across_A": 2.68, "interface_dipole_eV": 0.96, "alignment": "between types I and II, as the two conduction edges are nearly level"}, "standard_errors": {}, "definitions": {"valence_offset_eV": "The film's valence edge less the substrate's.", "conduction_offset_eV": "The film's conduction edge less the substrate's.", "work_of_separation_J_per_m2": "The energy to part the interface into two relaxed slabs, with the film still strained.", "shortest_distance_across_A": "The shortest distance between an atom of the substrate and one of the film.", "interface_dipole_eV": "How far joining raises the film's levels against the substrate's, from where a common vacuum level puts them."}, "search": ["the learned potential PET-MAD, with D3's dispersion, relaxed 32 placings, and has a work of separation of 0.53 J/m² for this one", "MgSe ends, before relaxing and in one cell of its face, in MgSe, MgSe at 2.7 Å", "GaAs ends, before relaxing and in one cell of its face, in GaAs, GaAs at 2.0 Å"], "other_endings": [], "bonding": "shortest distance across 2.68 Å (As–Mg, the film's atom first); contacts within 1.17 times their covalent radii and 0.7 Å of both atoms' shortest: As–Mg 4.5 per nm² at 2.68 Å, Ga–Se 2.2 per nm² at 2.73 Å", "structure": {"cell_A": [[3.854, 0.0, 0.0], [0.0, 11.563, 0.0], [0.0, 0.0, 56.0]], "symbols": "Mg Se Mg Se Mg Se Mg Se Mg Se Mg Se Mg Se Mg Se Mg Se Mg Se Mg Se Mg Se Mg Se Mg Se Mg Se Mg Se Mg Se Mg Se Mg Se Mg Se Mg Se Ga As Ga As Ga As Ga As Ga As Ga As Ga As Ga As Ga As Ga As Ga As Ga As Ga As Ga As Ga As Ga As Ga As Ga As Ga As Ga As Ga As Ga As Ga As Ga As", "substrate_atoms": 42, "positions_from_the_learned_potential_A": [[0.01, 3.85, 7.58], [1.93, 1.92, 7.37], [1.93, 1.93, 10.11], [3.85, 3.85, 10.21], [0.0, 3.85, 12.9], [1.93, 1.93, 12.9], [1.93, 1.93, 15.63], [0.0, 3.85, 15.63], [0.0, 3.85, 18.35], [1.93, 1.93, 18.35], [1.93, 1.93, 21.05], [3.85, 3.79, 21.11], [3.85, 0.07, 24.04], [1.93, 2.0, 24.26], [0.01, 7.71, 7.58], [1.93, 5.77, 7.37], [1.93, 5.78, 10.11], [3.85, 7.71, 10.21], [0.0, 7.71, 12.9], [1.93, 5.78, 12.9], [1.93, 5.78, 15.63], [0.0, 7.71, 15.63], [0.0, 7.71, 18.35], [1.93, 5.78, 18.35], [1.93, 5.78, 21.04], [3.85, 7.76, 20.96], [3.85, 4.01, 23.8], [1.93, 5.85, 23.64], [0.01, 11.56, 7.58], [1.93, 9.63, 7.37], [1.93, 9.64, 10.11], [3.85, 11.56, 10.21], [0.0, 11.56, 12.9], [1.93, 9.64, 12.9], [1.93, 9.64, 15.63], [0.0, 11.56, 15.63], [0.0, 11.56, 18.35], [1.93, 9.64, 18.35], [1.93, 9.64, 21.06], [0.0, 0.02, 21.29], [3.85, 7.62, 23.54], [1.93, 9.43, 23.93], [3.85, 6.48, 47.94], [1.92, 7.71, 48.63], [1.93, 8.95, 46.49], [3.85, 4.64, 46.37], [3.85, 6.09, 44.38], [1.92, 7.57, 44.42], [1.92, 8.96, 42.41], [3.85, 4.65, 42.41], [3.85, 6.07, 40.42], [1.92, 7.54, 40.42], [1.92, 8.96, 38.42], [3.85, 4.65, 38.42], [3.85, 6.07, 36.43], [1.92, 7.54, 36.43], [1.92, 8.96, 34.43], [3.85, 4.65, 34.43], [3.85, 6.07, 32.44], [1.92, 7.54, 32.44], [1.92, 8.88, 30.38], [3.85, 4.73, 30.41], [0.0, 6.05, 28.29], [1.93, 7.55, 28.27], [1.93, 9.39, 26.59], [0.0, 4.5, 26.42], [3.85, 0.7, 47.94], [1.92, 1.93, 48.63], [1.93, 3.16, 46.49], [3.85, 10.42, 46.37], [3.85, 0.31, 44.38], [1.92, 1.79, 44.42], [1.92, 3.18, 42.41], [3.85, 10.43, 42.41], [3.85, 0.29, 40.42], [1.92, 1.76, 40.42], [1.92, 3.18, 38.42], [3.85, 10.43, 38.42], [3.85, 0.29, 36.43], [1.92, 1.76, 36.43], [1.92, 3.18, 34.43], [3.85, 10.43, 34.43], [3.85, 0.29, 32.44], [1.92, 1.76, 32.44], [1.93, 3.26, 30.48], [3.85, 10.34, 30.51], [0.0, 0.31, 28.66], [1.93, 1.72, 28.64], [1.93, 3.12, 26.69], [0.0, 10.78, 26.55]], "relaxed_positions_A": [[0.01, 3.85, 7.58], [1.93, 1.92, 7.37], [1.93, 1.93, 10.11], [3.85, 3.85, 10.21], [0.0, 3.85, 12.9], [1.93, 1.93, 12.9], [1.93, 1.93, 15.63], [0.0, 3.85, 15.63], [0.0, 3.85, 18.35], [1.93, 1.93, 18.35], [1.93, 1.94, 21.12], [3.85, 3.8, 21.11], [3.85, 0.05, 24.04], [1.93, 1.99, 24.24], [0.01, 7.71, 7.58], [1.93, 5.77, 7.37], [1.93, 5.78, 10.11], [3.85, 7.71, 10.21], [0.0, 7.71, 12.9], [1.93, 5.78, 12.9], [1.93, 5.78, 15.63], [0.0, 7.71, 15.63], [0.0, 7.71, 18.35], [1.93, 5.78, 18.35], [1.93, 5.79, 21.06], [3.85, 7.75, 20.95], [3.85, 4.02, 23.83], [1.93, 5.87, 23.66], [0.01, 11.56, 7.58], [1.93, 9.63, 7.37], [1.93, 9.64, 10.11], [3.85, 11.56, 10.21], [0.0, 11.56, 12.9], [1.93, 9.64, 12.9], [1.93, 9.64, 15.63], [0.0, 11.56, 15.63], [0.0, 11.56, 18.35], [1.93, 9.64, 18.35], [1.93, 9.64, 21.11], [-0.0, 0.03, 21.25], [3.85, 7.66, 23.55], [1.93, 9.48, 23.87], [3.85, 6.44, 48.0], [1.93, 7.67, 48.69], [1.93, 8.91, 46.55], [3.86, 4.6, 46.44], [3.86, 6.05, 44.45], [1.93, 7.53, 44.48], [1.93, 8.92, 42.47], [3.85, 4.61, 42.47], [3.85, 6.03, 40.48], [1.93, 7.5, 40.48], [1.93, 8.92, 38.48], [3.85, 4.61, 38.48], [3.85, 6.03, 36.49], [1.93, 7.5, 36.49], [1.93, 8.92, 34.5], [3.85, 4.61, 34.5], [3.85, 6.03, 32.5], [1.93, 7.5, 32.5], [1.93, 8.86, 30.46], [3.85, 4.68, 30.47], [-0.0, 6.01, 28.37], [1.93, 7.51, 28.36], [1.93, 9.34, 26.7], [-0.0, 4.5, 26.46], [3.85, 0.66, 48.0], [1.93, 1.89, 48.69], [1.93, 3.13, 46.55], [3.86, 10.38, 46.44], [3.86, 0.27, 44.45], [1.93, 1.75, 44.48], [1.93, 3.14, 42.47], [3.85, 10.39, 42.47], [3.85, 0.25, 40.48], [1.93, 1.72, 40.48], [1.93, 3.14, 38.48], [3.85, 10.39, 38.48], [3.85, 0.25, 36.49], [1.93, 1.72, 36.49], [1.93, 3.14, 34.5], [3.85, 10.39, 34.5], [3.85, 0.25, 32.5], [1.93, 1.72, 32.5], [1.93, 3.21, 30.54], [3.85, 10.32, 30.56], [-0.0, 0.26, 28.69], [1.93, 1.68, 28.66], [1.93, 3.11, 26.73], [-0.0, 10.72, 26.57]], "largest_force_eV_per_A": 0.063}, "run_times": ["structure search with the learned potential PET-MAD and D3 (90 atoms): 147 s on 16 vCPUs (Intel Xeon).", "r²SCAN+rVV10 potentials and edges of a bulk crystal in our DFT code, 2 runs (2 atoms): 5 to 9 s each on 16 vCPUs (AMD EPYC, Intel Xeon).", "HSE06 band edges of a bulk crystal in our DFT code, 2 runs (2 atoms): 6 to 11 s each on 16 vCPUs (AMD EPYC, Intel Xeon).", "r²SCAN+rVV10 relaxation of a slab in our DFT code, 3 runs (42 to 90 atoms): 35 to 224 s each on 16 vCPUs (AMD EPYC).", "r²SCAN+rVV10 single point of a slab in our DFT code, 3 runs (42 to 90 atoms): 19 to 121 s each on 16 vCPUs (AMD EPYC, Intel Xeon)."]}